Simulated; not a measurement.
{"formula": "Ru2OF5", "space_group": "P3_121", "property": "Bader charges", "method": {"name": "r²SCAN, with Bader's analysis of the density", "program": "our DFT code", "known_error": "In our tests on over 100 crystals, our DFT code's and VASP's mean charges of an element differed by 0.01 e in the median, and by about 0.3 e at most, in perchlorates, where our DFT code's match a calculation with all the electrons."}, "notes": ["A Bader charge is not an oxidation state: in a salt it's usually smaller, and in an alloy it also counts how the atoms share the space.", "Our own script averages the atoms' charges, and gives any maximum of the density on a bond between two like atoms of a non-metal or metalloid to those atoms.", "The remaining notes are on the crystal's structure and ground state.", "r²SCAN can choose the wrong magnetic order, or give one to a crystal that really has none."], "caution": "The crystal's structure or ground state is in some doubt; see the notes after the results.", "values": {"mean_charges_e": {"Ru": 1.93, "O": -0.72, "F": -0.63}, "mean_basin_volumes_Å3": {"Ru": 11.4, "O": 12.3, "F": 12.3}}, "structure": {"cell": {"a": 4.938, "c": 13.73}, "sites": [["Ru", "6c", 0.0181, 0.3255, 0.921], ["O", "3a", 0.9439, 0, "1/3"], ["F", "3b", 0.6938, 0, "5/6"], ["F", "6c", 0.0025, 0.6522, 0.4976], ["F", "6c", 0.3091, 0.6524, 0.3307]], "relaxed_in": "r²SCAN", "starting_structure": "a guess, made by putting other elements into another crystal's structure, and relaxing or resizing it with learned potentials"}, "ground_state": {"method": "r²SCAN", "program": "our DFT code", "energy_above_hull_meV_per_atom": 0, "magnetic_order": "ferrimagnetic"}, "notes_on_the_results": {"notes": ["The remaining notes are on the crystal's structure and ground state.", "In its magnetic order, a distortion shifts atoms by up to 0.02 Å, which is averaged out in the structure that is given.", "Without a U, the gap in r²SCAN of a compound with moments on an open d shell can be several times too narrow.", "The ground state leaves out spin–orbit coupling, which is strong on Ru, and can change or remove the moments, and with them the order and any gap."]}, "run_times": {"this_property": ["Our DFT code, r²SCAN single point with Bader charges (24 atoms, 160 k-points, spin-polarised): 1.8 min on 16 vCPUs (AMD EPYC)."]}}